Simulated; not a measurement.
{"subject": "Segregation of Cd to the Σ5 (210)[001] symmetric tilt boundary of Al (fcc)", "series": ["Guests at the Σ5 (210)[001] symmetric tilt boundary of Al (fcc), in which the guest changes", "Cd at the grain boundaries of Al (fcc), in which the boundary changes", "Cd at the Σ5 (210)[001] symmetric tilt boundary of fcc metals, in which the host changes"], "method": "Plane-wave PAW r²SCAN, at a cutoff of 390 eV, with no spin–orbit coupling, zero-point energy or entropy. The periodic cell has 160 sites and one guest for every 0.89 nm² of the boundary, 8.9 Å from its images. Its size is fixed, and its second boundary, whose atoms are held, is 14.8 Å away. The learned potential PET-MAD proposed forms at the boundary from 20 starts. r²SCAN relaxed 6 of those forms, mostly the likeliest to be lowest. The perfect crystal, in a cell of 256 sites, was searched likewise. The starts had the guest both on sites and in holes, and an atom that it replaces goes to the perfect crystal. A guest beside a vacancy wasn't tried, and a large one may lie lower there. Relaxations ran to 0.015 eV/Å, looser than the program's default, on 4 k-points with a Gaussian smearing of 0.25 eV. Each energy is a single point on 21 k-points, at a smearing of 0.15 eV, with a search for lower electronic states, extrapolated to no smearing. In those the program solves a few k-points and interpolates to the rest, which isn't its default, and the search's trials take a coarser mesh. The other cells' meshes are about as dense. The other methods are such single points on r²SCAN's lowest structures, scaled to their own volume of Al: PBEsol (300 eV, lengths × 1.0048) and RPBE (300 eV, lengths × 1.0177). Neighbours are an element's atoms up to 1.25 times as far as its nearest. A Bader charge is left out where the program warned that the basins are ill-defined. A segregation energy is a form's energy less that of the guest's lowest form in the perfect crystal, so a negative one means that the boundary binds it. Whether the guest would dissolve or precipitate isn't tested.", "known_errors": "In our tests on 14 cases in metals, twice the area moved the lowest segregation energy by 0.04 eV on average (6% of the mean size, and at most 0.20 eV), and the change in the work of separation by 0.05 eV on average (5% of the mean size, and at most 0.39 eV). Harder searches on other potentials found a form over 0.05 eV lower, in the bulk or at the boundary, in none of 40 random cases, and on the faces in 1 of 40.", "lab_check": "This sort missed its lab check, of segregation energies in metals. Differences between guests' enthalpies in one metal were off by 0.43 eV, or 139% of their measured size. The median of three of our higher-energy boundaries stood for a polycrystal. Ours is the lowest site's energy at 0 K, while a measurement is made hot, and averages over many sites.", "clean_boundary": {"method": "r²SCAN", "crystal": "fcc", "sigma": 5, "disorientation_deg": 36.87, "energy_J_m2": 0.65, "excess_volume_A": 0.49, "work_of_separation_J_m2": 1.67, "roomiest_hole_radius_A": 2.34, "roomiest_hole_radius_in_the_bulk_A": 2.0, "repeat_in_coincidence_cells": 1, "found_by": "A search of 1,592 trials on interatomic potentials, ranked by the learned PET-MAD, varied the grains' slide, the boundary's number of atoms and its repeat, at the crystal's composition. r²SCAN relaxed the lowest candidates, and this is the lowest of those that ended soundly, or the simplest that ties with it."}, "in_the_perfect_crystal": [{"form": "in place of Al", "r²SCAN": {"site_without_the_guest": {"neighbours": "12 Al at a mean 2.82 Å", "Voronoi_volume_A3": 15.9}, "guest_to_neighbours_A": {"Al": [2.88, 2.88, 2.88, 2.88, 2.88, 2.88, 2.88, 2.88, 2.88, 2.88, 2.88, 2.88]}, "guest_Voronoi_volume_A3": 16.9, "largest_move_of_the_host_A": 0.06, "guest_Bader_charge_e": -0.7}}], "at_the_boundary": [{"form": "in place of Al, on the plane (the roomiest site)", "such_places_per_nm2": 5.61, "r²SCAN": {"site_without_the_guest": {"neighbours": "12 Al at a mean 2.97 Å", "Voronoi_volume_A3": 19.2}, "guest_to_neighbours_A": {"Al": [2.97, 2.98, 2.99, 2.99, 2.99, 3.0, 3.04, 3.04, 3.04, 3.05, 3.08, 3.09]}, "guest_Voronoi_volume_A3": 20.3, "largest_move_of_the_host_A": 0.09, "segregation_energy_eV": -0.54}}, {"form": "in place of Al, 2.0 Å from the plane", "such_places_per_nm2": 11.21, "r²SCAN": {"site_without_the_guest": {"neighbours": "11 Al at a mean 2.85 Å", "Voronoi_volume_A3": 17.5}, "guest_to_neighbours_A": {"Al": [2.81, 2.82, 2.82, 2.93, 2.93, 2.94, 2.94, 2.95, 3.02, 3.02, 3.09]}, "guest_Voronoi_volume_A3": 19.0, "largest_move_of_the_host_A": 0.14, "segregation_energy_eV": -0.33}}, {"form": "in place of Al, 1.3 Å from the plane", "such_places_per_nm2": 11.21, "r²SCAN": {"site_without_the_guest": {"neighbours": "10 Al at a mean 2.80 Å", "Voronoi_volume_A3": 16.9}, "guest_to_neighbours_A": {"Al": [2.57, 2.82, 2.83, 2.83, 2.84, 2.84, 2.85, 2.98, 3.07, 3.08]}, "guest_Voronoi_volume_A3": 18.4, "largest_move_of_the_host_A": 0.11, "guest_Bader_charge_e": -0.93, "segregation_energy_eV": -0.28}}, {"form": "on a site of Al, whose atom it has pushed into a hole, on the plane", "such_places_per_nm2": 5.61, "r²SCAN": {"site_without_the_guest": {"neighbours": "12 Al at a mean 2.97 Å", "Voronoi_volume_A3": 19.2}, "guest_to_neighbours_A": {"Al": [2.8, 2.83, 2.85, 2.96, 2.96, 2.97, 2.97, 3.15, 3.17, 3.24, 3.24, 3.27, 3.28]}, "guest_Voronoi_volume_A3": 19.7, "largest_move_of_the_host_but_for_the_pushed_atom_A": 0.32, "segregation_energy_eV": -0.15}}, {"form": "in place of Al, 2.9 Å from the plane", "such_places_per_nm2": 11.21, "r²SCAN": {"site_without_the_guest": {"neighbours": "12 Al at a mean 2.84 Å", "Voronoi_volume_A3": 16.1}, "guest_to_neighbours_A": {"Al": [2.79, 2.8, 2.88, 2.88, 2.88, 2.89, 2.91, 2.92, 2.93, 2.94, 2.96, 3.08]}, "guest_Voronoi_volume_A3": 17.3, "largest_move_of_the_host_A": 0.12, "segregation_energy_eV": -0.05}}, {"form": "in place of Al, 3.8 Å from the plane (the tightest site)", "such_places_per_nm2": 11.21, "r²SCAN": {"site_without_the_guest": {"neighbours": "12 Al at a mean 2.82 Å", "Voronoi_volume_A3": 15.9}, "guest_to_neighbours_A": {"Al": [2.79, 2.84, 2.85, 2.85, 2.85, 2.87, 2.87, 2.89, 2.92, 2.93, 2.95, 2.96]}, "guest_Voronoi_volume_A3": 16.9, "largest_move_of_the_host_A": 0.1, "segregation_energy_eV": 0.02}}], "lowest_form": {"segregation_energy_eV": {"r²SCAN": -0.54, "PBEsol": -0.38, "RPBE": -0.48}, "agreement": "The methods agree on the sign. In r²SCAN, PBEsol and RPBE the boundary binds the guest. They span 0.16 eV, or 30% of the largest."}, "cohesion": {"method": "The cell is parted at the weakest cut that was found for the clean boundary (others may be as weak) by 13 Å of vacuum, with a dipole correction, and relaxed. The change in the work of separation is the guest's energy on the faces less that in its lowest form at the boundary (Rice and Wang's measure), so a positive one strengthens it and a negative one embrittles it. This is ideal brittle parting, with no plasticity, and it matters only as far as the guest gathers there. r²SCAN relaxed 4 of the potential's forms on the faces.", "lab_check": "This sort passed its lab check, of the sign of a guest's effect on cohesion in metals. Most of those measurements are loose, and the size of the change is unchecked.", "with_the_guest_in_its_lowest_form_on_or_just_under_either_face": {"form": "added, 1.1 Å beyond the outermost plane of a face", "r²SCAN": {"guest_to_neighbours_A": {"Al": [2.85, 2.86, 2.87, 2.91, 2.91, 3.0]}, "largest_move_of_the_host_A": 0.11, "guest_Bader_charge_e": -0.26, "change_in_work_function_eV": -0.11, "segregation_energy_eV": -0.87}, "change_in_work_of_separation_eV_per_guest": {"r²SCAN": -0.33, "PBEsol": -0.31, "RPBE": -0.41}, "at_this_coverage": {"r²SCAN": {"J_m2": -0.06, "percent_of_the_clean_work": -3.5}}, "agreement": "The methods agree on the sign. In r²SCAN, PBEsol and RPBE it lowers the work of separation of the boundary. They span 0.10 eV, or 24% of the largest."}, "with_the_guest_left_where_that_cut_finds_it": {"form": "1.1 Å beyond the outermost plane of a face, with one Al site left empty on the other face", "r²SCAN": {"site_without_the_guest": {"neighbours": "6 Al at a mean 2.76 Å"}, "guest_to_neighbours_A": {"Al": [2.86, 2.86, 2.86, 2.91, 2.91, 2.99]}, "largest_move_of_the_host_A": 0.18, "guest_Bader_charge_e": -0.26, "change_in_work_function_eV": -0.11, "segregation_energy_eV": -0.85}, "change_in_work_of_separation_eV_per_guest": {"r²SCAN": -0.31, "PBEsol": -0.29, "RPBE": -0.41}, "at_this_coverage": {"r²SCAN": {"J_m2": -0.06, "percent_of_the_clean_work": -3.3}}, "agreement": "The methods agree on the sign. In r²SCAN, PBEsol and RPBE it lowers the work of this parting, which isn't the easiest. They span 0.12 eV, or 29% of the largest."}}, "structure": {"about": "The lowest form at the boundary, relaxed in r²SCAN, in Å, from the guest outwards. The boundary is normal to z.", "cell": [[9.987, 4.466, 0.0], [0.0, 8.932, 0.0], [0.0, 0.0, 29.565]], "atoms": "Cd 0.00 0.00 0.00; Al -0.01 -2.68 1.29; Al 0.00 -2.69 -1.28; Al 2.02 -0.83 2.04; Al 2.03 -0.85 -2.04; Al -2.03 -0.85 -2.04; Al -2.03 -0.83 2.04; Al 2.05 1.84 -1.28; Al -2.05 1.84 -1.29; Al 2.04 1.85 1.29; Al -2.05 1.85 1.28; Al 0.00 0.93 -2.93; Al 0.00 0.95 2.94; Al -3.99 0.01 0.00; Al 4.00 0.01 0.00; Al 0.00 3.60 -1.97; Al 0.00 3.61 1.98; Al 0.00 -1.71 3.85; Al 0.00 -1.72 -3.85; Al -2.00 -4.46 0.00; Al 2.01 4.47 0.00; Al 3.98 -2.62 1.28; Al -3.99 -2.63 -1.28; Al -4.00 -2.62 1.28; Al 4.00 -2.63 -1.28; Al 2.00 -3.54 2.92; Al -2.01 -3.54 2.92; Al 2.00 -3.55 -2.91; Al -2.00 -3.55 -2.92; Al 4.01 0.93 -2.93; Al -4.01 0.93 -2.93; Al 4.00 0.95 2.94; Al -4.01 0.95 2.93; Al -2.00 0.05 -4.73; Al 2.00 0.07 4.73; Al 2.00 0.05 -4.73; Al -2.00 0.07 4.73; Al -2.00 2.74 -3.86; Al 2.00 2.74 -3.86; Al 2.00 2.76 3.86; Al -2.01 2.76 3.86; Al 4.01 3.64 -1.98; Al 4.01 3.65 1.99; Al 4.00 -1.71 3.87; Al -4.01 -1.71 3.87; Al -4.00 -1.73 -3.87; Al 4.00 -1.73 -3.87; Al 0.00 1.85 5.62; Al 0.00 1.84 -5.62; Al 0.00 -4.40 4.71; Al 0.00 -4.42 -4.71; Al 1.99 -2.62 5.61; Al -2.00 -2.62 5.61; Al -2.00 -2.63 -5.61; Al 2.00 -2.63 -5.61; Al 0.00 -0.82 6.50; Al 0.00 -0.83 -6.51; Al -4.01 -5.28 1.99; Al -4.01 -5.29 -1.98; Al 3.99 1.85 5.62; Al -3.99 1.84 -5.62; Al -4.00 1.85 5.62; Al 3.99 1.84 -5.62; Al -4.00 -4.40 4.73; Al -3.99 -4.42 -4.72; Al 4.00 4.51 -4.72; Al 3.99 4.53 4.73; Al 3.99 -0.82 6.51; Al -4.00 -0.82 6.51; Al 3.99 -0.83 -6.51; Al -3.99 -0.83 -6.51; Al 1.99 3.65 6.51; Al 2.00 3.64 -6.51; Al 1.99 0.97 7.41; Al -2.00 0.97 7.41; Al -2.00 0.96 -7.41; Al 2.00 0.96 -7.41; Al -0.01 -3.50 7.40; Al 0.00 -3.51 -7.40; Al -2.00 -5.28 6.51; Al -2.00 -5.29 -6.51; Al 1.99 -1.71 8.30; Al -2.00 -1.72 8.30; Al -2.00 -1.72 -8.30; Al 1.99 -1.72 -8.30; Al -0.01 2.75 8.30; Al 0.00 2.75 -8.30; Al -4.00 -3.50 7.40; Al -4.00 -3.51 -7.41; Al -0.01 0.08 9.19; Al 0.00 0.08 -9.20; Al 3.99 2.75 8.30; Al 3.99 2.75 -8.30; Al 3.99 5.43 7.40; Al 3.99 5.42 -7.41; Al 3.99 0.08 9.19; Al -4.00 0.08 9.19; Al 3.99 0.08 -9.20; Al -4.00 0.08 -9.20; Al -2.00 -4.38 9.19; Al -2.00 -4.38 -9.20; Al -0.01 -2.60 10.08; Al -0.01 -2.60 -10.09; Al 1.99 4.55 9.19; Al 1.99 1.87 10.08; Al -2.00 1.87 10.09; Al 1.99 4.55 -9.20; Al 1.99 1.87 -10.10; Al -2.00 1.87 -10.09; Al -4.00 -6.18 8.30; Al -4.00 -6.19 -8.30; Al 3.99 -2.60 10.08; Al 1.99 -0.83 10.94; Al -2.00 -0.83 10.94; Al -4.00 -2.60 10.09; Al 1.99 -0.82 -10.95; Al 3.99 -2.60 -10.09; Al -2.00 -0.82 -10.95; Al -4.00 -2.60 -10.09; Al 0.00 3.64 10.94; Al 0.00 3.64 -10.95; Al -0.01 0.99 11.88; Al 0.00 1.00 -11.89; Al 3.99 3.64 10.94; Al 3.99 3.64 -10.95; Al 1.99 -3.47 11.88; Al -2.00 -3.47 11.88; Al -2.00 -3.47 -11.89; Al 2.00 -3.47 -11.89; Al 3.99 0.99 11.88; Al -4.00 0.99 11.88; Al 3.99 1.00 -11.89; Al -4.00 1.00 -11.89; Al -4.00 -5.29 10.94; Al -4.00 -5.29 -10.95; Al 0.00 -1.71 12.81; Al 0.00 -1.71 -12.82; Al 1.99 2.76 12.81; Al -2.00 2.76 12.81; Al 1.99 2.76 -12.82; Al -2.00 2.76 -12.82; Al 3.99 -1.70 12.81; Al -4.00 -1.70 12.81; Al 3.99 -1.70 -12.82; Al -4.00 -1.70 -12.82; Al 1.99 0.09 13.51; Al -2.00 0.09 13.51; Al 1.99 0.09 -13.52; Al -2.00 0.09 -13.52; Al 0.00 -4.37 13.51; Al 0.00 -4.37 -13.52; Al -4.00 -4.37 13.51; Al -4.00 -4.37 -13.52; Al 3.99 4.56 13.51; Al 3.99 4.56 -13.52; Al 0.00 1.91 14.78; Al 1.99 -2.55 14.78; Al -2.00 -2.55 14.78; Al 3.99 1.91 14.78; Al -4.00 1.91 14.78"}, "run_times": ["relaxations with the learned potential PET-MAD, which propose the guest's sites, 3 runs (160 to 256 atoms): 148 to 260 s each on 16 vCPUs (AMD EPYC, Intel Xeon).", "r²SCAN relaxation, 18 runs (160 to 257 atoms): 38 to 172 s each on 8 vCPUs (AMD EPYC).", "r²SCAN single point, with a search for lower electronic states, in the DFT code, 5 runs (160 to 256 atoms): 17 to 25 s each on one H200.", "PBEsol stresses of the perfect crystal, for its lattice, in the DFT code (1 atoms): 4 s on 16 vCPUs (AMD EPYC).", "PBEsol single point, with a search for lower electronic states, in the DFT code, 3 runs (160 to 256 atoms): 16 to 20 s each on one H100.", "PBEsol single point, with a search for lower electronic states, in the DFT code, 4 runs (160 to 256 atoms): 14 to 20 s each on one H200.", "RPBE stresses of the perfect crystal, for its lattice, in the DFT code (1 atoms): 4 s on 16 vCPUs (AMD EPYC).", "RPBE single point, with a search for lower electronic states, in the DFT code, 6 runs (160 to 256 atoms): 15 to 21 s each on one H200.", "RPBE single point, with a search for lower electronic states, in the DFT code (256 atoms): 17 s on one H100.", "r²SCAN single point, with a search for lower electronic states, in the DFT code, 6 runs (160 to 161 atoms): 150 to 172 s each on 16 vCPUs (AMD EPYC).", "r²SCAN single point, with a search for lower electronic states, in the DFT code (161 atoms): 29 s on one H100."]}